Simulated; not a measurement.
{"formula": "La4Ag2In5", "space_group": "P2/m", "property": "orbital make-up of the electronic states", "method": {"name": "r²SCAN, with Löwdin's projections of the states", "program": "our DFT code", "known_error": "In our tests on 61 crystals, our DFT code and VASP agreed within 0.05 eV on a centre and 1 point on a share nine times in ten, but another choice of orbitals often changes a share by 10 to 60% of itself, and typically moves a centre by 0.1 eV, or by 0.3 for an early metal's d and 0.7 for a metal's p."}, "notes": ["Our DFT code projects the states on free atoms' orbitals, made orthogonal by Löwdin's method, and our own script averages over energy, so counts and shares are approximate.", "A shell's centre is the mean energy of the middle 80% of its filled states, over all its element's atoms, and its marks are the means around their 10% and 90% points. Its count includes its share of the bonds, so a formally empty shell has one too.", "Energies are from the Fermi level, and states are counted down to −12 eV, or −17 for La 5d, In 5s and In 5p. A shell may have gaps between its marks, so its centre is a mean and needn't be a level. Weight in a distant band can pull a mark far out, and the centre too.", "Densities of states are of both spins, and are converged to about 5%, except beside narrow peaks and in dips. Those at the Fermi level are averaged over about 0.1 eV, so beside a steep edge they take in its tail.", "The rest of the states lies in shells that aren't named, such as most elements' outer s, or in no orbital, as between the atoms. Most metals' empty p shells aren't projected on, so their neighbours' counts and shares take in part of that weight.", "The d shell of La is wide enough to take in part of the neighbours' states, so its weight in the filled states and at the Fermi level can be too high.", "The f shell of La is empty in the free atom, so its count is mixed in from other states, and its weight in the filled states and at the Fermi level depends much on the projection.", "These states are calculated without spin–orbit coupling, which would split In 5p."], "caution": "The crystal's structure or ground state is in some doubt; see the notes after the results.", "values": {"filled_shells": {"La 5d": {"electrons_per_atom": 2.2, "centre_eV": -1.85, "lower_mark_eV": -5.4, "upper_mark_eV": -0.2}, "La 4f": {"electrons_per_atom": 0.1, "centre_eV": -1.19, "lower_mark_eV": -4.6, "upper_mark_eV": -0.1}, "Ag 4d": {"electrons_per_atom": 9.7, "centre_eV": -5.23, "lower_mark_eV": -5.8, "upper_mark_eV": -4.6}, "In 5s": {"electrons_per_atom": 1.2, "centre_eV": -5.29, "lower_mark_eV": -7.2, "upper_mark_eV": -2.6}, "In 5p": {"electrons_per_atom": 2.0, "centre_eV": -1.92, "lower_mark_eV": -5.5, "upper_mark_eV": -0.4}}, "states_at_the_fermi_level_per_eV_per_atom": 0.79, "mean_states_per_eV_per_atom_in_ranges_from_the_fermi_level": {"−1.5 to 0 eV": 0.68, "−0.3 to 0 eV": 0.81, "0 to 0.3 eV": 0.81, "0 to 1.5 eV": 0.72}, "shares_at_the_fermi_level_percent": {"La 5d": 53, "In 5p": 29, "La 4f": 6, "In 5s": 2, "Ag 4d": 1, "the rest": 9}, "states_at_the_fermi_level_per_eV_per_atom_of_its_element": {"La 5d": 1.16, "La 4f": 0.12, "Ag 4d": 0.047, "In 5s": 0.043, "In 5p": 0.51}}, "structure": {"cell": {"a": 8.036, "b": 3.692, "c": 10.418, "beta": 94.41}, "sites": [["La", "2m", 0.2314, 0, 0.5548], ["La", "2m", 0.3347, 0, 0.1201], ["Ag", "2n", 0.4413, 0.5, 0.367], ["In", "1b", 0, 0.5, 0], ["In", "2n", 0.0606, 0.5, 0.2952], ["In", "2n", 0.3026, 0.5, 0.8352]], "relaxed_in": "r²SCAN", "starting_structure": "a guess, made by putting other elements into a known structure and scaling its cell"}, "ground_state": {"method": "r²SCAN", "program": "our DFT code", "energy_above_hull_meV_per_atom": 114, "magnetic_order": "ferromagnetic", "kind_of_order_is_decided_in_this_method": false}, "notes_on_the_results": {"notes": ["Within 1.5 eV of the Fermi level the density of states, per eV and atom and averaged over about 0.1 eV, is highest (1.39) at the upper end of that range. Within 1.5 eV of the Fermi level it is lowest (0.53) at +1.10 eV.", "The remaining notes are on the crystal's structure and ground state.", "The crystal's relaxation moved far from the starting structure.", "The magnetic order is undecided, since the lowest states are too close to rank with confidence. DFT often gives a metal weak moments that the real one lacks, so this one's may not be real."]}, "run_times": {"this_property": ["Our DFT code, r²SCAN single point with density of states, 2 runs (11 atoms, 1,008-point k-mesh for the density of states, spin-polarised): 2.2 min (200 k-points) and 3.9 min (630 k-points) on 16 vCPUs (AMD EPYC)."]}}